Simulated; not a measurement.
{"property": "segregation of a dopant, solute or vacancy to a planar fault", "host": "SiC", "host_structure": "6H", "fault": "single Shockley stacking fault (4,2) on (0 0 0 1)", "guest": "interstitial Cu, at a charge of +1", "series": ["Interstitials at the single Shockley stacking fault (4,2) on (0 0 0 1) in 6H-SiC"], "definition": "A segregation energy is that of the cell with the guest at a site, less that with it at the reference, 12.3 Å from the fault's middle. A negative one means that the fault binds the guest. The fault's numbers are Zhdanov's, counted towards the Si face. The cell has a uniform background of opposite charge, and no free carriers. The record is for this charge alone, which needn't be the stable one. The fault is polar: in r²SCAN an electron's potential energy steps by +0 eV across it, as the height rises towards the cation face. So a positive guest lies 0.000 eV higher anywhere below the fault, until free carriers screen the step. Its energies are shifted to count from the crystal on the other side, with the repeated cell's own field taken out. Every method takes r²SCAN's step, so they agree more than they otherwise would.", "method": "r²SCAN, with plane waves and PAW, in a fixed periodic cell of 288 sites, in which the faults lie 30 Å apart and the guest 10.7 Å from its images. The learned potential PET-MAD, which knows no charge, relaxed 37 starts, in the empty spheres and bonds near the fault and far from it. r²SCAN relaxed every atom from 28 starts, among them the potential's lowest forms, shaken and without symmetry. The plane waves faded out smoothly about a cutoff of 450 eV, with Gaussian smearing of 0.01 eV, and energies are taken to zero width. The k-mesh was 2×2×1, shifted off Γ. The DFT code's search for lower electronic states ran on each final structure, and included magnetic ones. HSE06 and PBEsol repeated the main sites as single points on r²SCAN's structures, at 390 and 390 eV. The structures were scaled by 1.000 for PBEsol, which brings the pure host to that functional's own volume. There is no spin–orbit coupling, and no vibration or temperature. Neighbours are listed out to 2.30 Å, or to 1.22 times the nearest one's distance if that is more.", "known_errors": "No segregation energy has been checked against a measurement. Wider or longer cells moved ten guests' energies by 0.003 eV (3%) on average, and at most by 0.019. A search with about three times the starts, and harder shakes, changed one of 32 cases drawn at random by over 0.01 eV: an interstitial H, by 0.08. None of those guests had a lone pair.", "segregation_energy_on_the_lowest_site_found_near_the_fault's_middle_eV": {"r2SCAN": -0.003, "HSE06": -0.002, "PBEsol": -0.004}, "agreement": "Every method is within 0.01 of zero.", "sites": [{"height_ang": 0.3, "segregation_energy_eV": {"r2SCAN": 0.052}, "r2SCAN": {"neighbours_ang": "4 C at 1.967, 3 Si at 2.296, 3 Si at 2.309", "bader_charge_e": 0.32, "gap_on_a_mesh_that_misses_the_band_edges_eV": 2.2}}, {"height_ang": -0.3, "segregation_energy_eV": {"r2SCAN": 1.645}, "r2SCAN": {"neighbours_ang": "1 Si at 2.077, 3 Si at 2.088, 3 C at 2.201, 3 C at 2.231", "bader_charge_e": 0.16, "gap_on_a_mesh_that_misses_the_band_edges_eV": 2.1}}, {"height_ang": -2.22, "segregation_energy_eV": {"r2SCAN": 0.021, "HSE06": 0.024, "PBEsol": 0.02}, "r2SCAN": {"neighbours_ang": "4 C at 1.967, 3 Si at 2.298, 3 Si at 2.305", "bader_charge_e": 0.32, "gap_on_a_mesh_that_misses_the_band_edges_eV": 2.2}}, {"height_ang": -2.81, "segregation_energy_eV": {"r2SCAN": 1.621}, "r2SCAN": {"neighbours_ang": "1 Si at 2.073, 3 Si at 2.087, 3 C at 2.201, 3 C at 2.232", "bader_charge_e": 0.16, "gap_on_a_mesh_that_misses_the_band_edges_eV": 2.1}}, {"height_ang": 2.86, "segregation_energy_eV": {"r2SCAN": 0.387}, "r2SCAN": {"neighbours_ang": "3 C at 1.953, 3 Si at 2.286, 3 Si at 2.305", "bader_charge_e": 0.34, "gap_on_a_mesh_that_misses_the_band_edges_eV": 2.15}}, {"height_ang": -4.71, "segregation_energy_eV": {"r2SCAN": -0.003, "HSE06": -0.002, "PBEsol": -0.004}, "r2SCAN": {"neighbours_ang": "3 C at 1.962, 1 C at 1.977, 3 Si at 2.294, 3 Si at 2.307", "bader_charge_e": 0.32, "gap_on_a_mesh_that_misses_the_band_edges_eV": 2.22}}, {"height_ang": 4.76, "segregation_energy_eV": {"r2SCAN": 1.643}, "r2SCAN": {"neighbours_ang": "1 Si at 2.067, 3 Si at 2.091, 3 C at 2.190, 3 C at 2.240", "bader_charge_e": 0.16, "gap_on_a_mesh_that_misses_the_band_edges_eV": 2.35}}, {"height_ang": -12.26, "role": "the reference", "stands_at_eV": 0.0, "r2SCAN": {"neighbours_ang": "3 C at 1.963, 1 C at 1.976, 3 Si at 2.295, 3 Si at 2.306", "bader_charge_e": 0.32, "gap_on_a_mesh_that_misses_the_band_edges_eV": 2.42}}, {"height_ang": 12.3, "segregation_energy_eV": {"r2SCAN": 1.595}, "r2SCAN": {"neighbours_ang": "1 Si at 2.075, 3 Si at 2.088, 3 C at 2.198, 3 C at 2.233", "bader_charge_e": 0.16, "gap_on_a_mesh_that_misses_the_band_edges_eV": 2.32}}, {"height_ang": -12.86, "segregation_energy_eV": {"r2SCAN": 1.626}, "r2SCAN": {"neighbours_ang": "1 Si at 2.065, 3 Si at 2.090, 3 C at 2.193, 3 C at 2.238", "bader_charge_e": 0.16, "gap_on_a_mesh_that_misses_the_band_edges_eV": 2.37}}, {"height_ang": 12.89, "segregation_energy_eV": {"r2SCAN": 0.012}, "r2SCAN": {"neighbours_ang": "4 C at 1.967, 3 Si at 2.296, 3 Si at 2.308", "bader_charge_e": 0.32, "gap_on_a_mesh_that_misses_the_band_edges_eV": 2.43}}, {"height_ang": -14.76, "segregation_energy_eV": {"r2SCAN": 0.341}, "r2SCAN": {"neighbours_ang": "3 C at 1.953, 3 Si at 2.285, 3 Si at 2.306", "bader_charge_e": 0.34, "gap_on_a_mesh_that_misses_the_band_edges_eV": 2.31}}], "clean_fault_r2SCAN": {"energy_mJ_per_m2": 2.3, "expansion_along_the_normal_ang": 0.0, "volume_for_each_site_ang3": 10.33}, "perfect_crystal_r2SCAN": {"space_group": "P6_3mc (186)", "unstrained_cell_to_which_the_indices_refer": {"a_ang": 3.079, "b_ang": 3.079, "c_ang": 15.107, "alpha": 90.0, "beta": 90.0, "gamma": 120.0}, "bulk_modulus_at_fixed_shape_and_sites_GPa": 227, "unstrained_gap_eV": 2.4}, "structures_r2SCAN": {"about": "The atoms are those nearest the guest, in Å from it, with z along the fault's normal.", "cell_ang": [[9.236, -5.332, 0.0], [0.0, 10.664, 0.0], [-1.539, -0.889, 30.214]], "at_a_height_of_-4.71_ang": ["Cu 0.000 0.000 0.000", "C 1.606 0.927 0.642", "C -1.606 0.927 0.642", "C 0.000 -1.854 0.642", "C 0.000 0.000 -1.977", "Si -1.625 -0.938 1.320", "Si 1.625 -0.938 1.320", "Si 0.000 1.876 1.320", "Si 1.621 0.936 -1.349", "Si 0.000 -1.872 -1.349", "Si -1.621 0.936 -1.349"], "at_the_reference": ["Cu 0.000 0.000 0.000", "C 0.000 1.854 0.645", "C -1.606 -0.927 0.645", "C 1.606 -0.927 0.645", "C 0.000 0.000 -1.976", "Si -1.625 0.938 1.322", "Si 1.625 0.938 1.322", "Si 0.000 -1.876 1.322", "Si 0.000 1.872 -1.347", "Si -1.621 -0.936 -1.347", "Si 1.621 -0.936 -1.347"]}, "run_times": ["r²SCAN relaxation of the perfect crystal, in the DFT code (12 atoms): 18 s on 8 vCPUs (AMD EPYC).", "r²SCAN relaxation of a fault, with single points of it and of the perfect crystal, in the DFT code, 2 runs (24 to 36 atoms): 71 to 81 s each on 16 vCPUs (AMD EPYC, Intel Xeon 6975P-C).", "a search of a guest's sites and forms on the learned potential PET-MAD (288 atoms): 682 s on 16 vCPUs (AMD EPYC).", "r²SCAN runs of the wide cell without a guest, in the DFT code, 2 runs (288 atoms): 28 to 174 s each on 16 vCPUs (AMD EPYC 9755, Intel Xeon).", "r²SCAN relaxation and single point of a guest at one site, in the DFT code, 28 runs (289 atoms): 227 to 1,110 s each on 16 vCPUs (AMD EPYC, Intel Xeon).", "HSE06 single points on r²SCAN's structures, in the DFT code (289 atoms): 50 s on one H100.", "PBEsol search for the perfect crystal's volume, in the DFT code (12 atoms): 4 s on 8 vCPUs (AMD EPYC).", "PBEsol single points on r²SCAN's structures, in the DFT code, 3 runs (289 atoms): 87 to 203 s each on 16 vCPUs (AMD EPYC, Intel Xeon)."]}